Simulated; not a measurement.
{"material": "Fm-3m VN(100) on R-3m LaCuO₂(01-12)", "family": "metals on semiconductors and insulators", "design": {"substrate": "LaCuO2", "film": "VN", "fit": 1}, "method": "One abrupt interface between two stoichiometric slabs in vacuum, at 0 K, with the film strained to the substrate. Each crystal was relaxed beforehand in r²SCAN+rVV10 in VASP. The learned potential PET-MAD ranked its faces and endings, and with D3 chose the arrangement, and but for a ferromagnet set the film's thinning and inner displacements and each slab's far face, which DFT holds as they are. r²SCAN+rVV10 in our DFT code (PAW, 480 eV, dipole correction) relaxed up to 6 Å on each side of the interface, and the same atoms of each slab alone, for up to three pairs of endings. The values are those of the pair with the highest work of separation less what its two cuts cost in the potential. Band edges are those of the unstrained bulk crystals in HSE06, plus any spin–orbit shift from r²SCAN in VASP, lined up by the atoms' potentials in each slab's middle, and followed to the interface along any field there.", "check_against_measurements": {"summary": "The barriers were compared with published measurements on 249 pairs, whatever face was measured and with a pair's two barriers related by its measured gap, and were 0.45 eV off for electrons and 0.53 for holes (root mean square), with the largest misses on wide gaps. Their differences between two substrates under one metal beat predicting none, though for electrons only narrowly without the gaps of over 5 eV, but those between two metals on one substrate didn't: they were 0.44 eV off against 0.38, though 70% of those measured at 0.2 eV or more had the right sign. The works were compared with those of 62 pairs, mostly from liquid drops on ceramics or glass and then raised by 28% (the median by which the solid metals' calculated surface energies exceed their liquids' measured surface tensions), and were 0.76 J/m² too high on average, most of all on nitrides, SiC and diamond, and their differences were worse than predicting none (1.04 against 0.54 J/m²). The dipole is unchecked. Where two metals' barriers were calculated to differ by 0.65 eV or more, the measured difference was typically a third of that, so a ranking of metals is the calculation's, and may not hold in real contacts. The 25 electron barriers that were calculated at 0.6 eV or less, with 1.5 eV or more for holes, were 0.5 eV too low on average. About a fifth of the library was added after this comparison: most of its magnets, ordered alloys and semimetals, every crystal of over 24 atoms, and those with Pr, Nd or a noble gas. Eleven electron barriers with those metals, seven of them Cr's, were then 0.77 eV off, or 0.43 without Cr on BN, which was 2.2 eV too low. Three more were stopped unfinished.", "properties": {"electron barrier": {"bar": "missed, with an error in a change of substrate of 0.63 eV, against a bar of 0.40 and 1.31 for predicting no change", "least_change_taken_as_resolved": "0.65 eV"}, "hole barrier": {"bar": "missed, with an error in a change of substrate of 0.80 eV, against a bar of 0.40 and 1.71 for predicting no change", "least_change_taken_as_resolved": "0.8 eV"}}, "failed": {"a barrier's change between two metals on one substrate": "an error of 0.44 eV, against a bar of 0.40 and 0.38 for predicting no change", "work of separation": "an error in a change of 1.04 J/m², against a bar of 0.45 and 0.54 for predicting no change"}}, "known_limit": "Against measurements of liquid metals on crystals with a gap, this method's works of separation did worse than predicting no change. They are those of ideal, clean faces, and can be many times the measured ones, above all on diamond, SiC and nitrides. Our DFT code often warns that a k-mesh, which is shifted off Γ, lacks the crystal's symmetry. For 107 bulk crystals with that warning, the HSE06 gaps were within 0.1 eV of VASP's. Its effect on the slabs is untested.", "warnings": ["Nothing tests whether the two crystals would react, or whether this interface could be grown. Other faces, endings or oxygen contents can give very different values."], "substrate": {"formula": "LaCuO2", "space_group": "R-3m", "lattice_lengths_A": [3.832, 3.832, 16.906], "face": "(01-12)", "cells_in_the_ending": 1, "outer_planes_before_relaxing": "O, LaCu at 0.7 Å, O at 1.3 Å", "hse06_gap_eV": 3.82, "spin_orbit_coupling_included": true, "bare_ionisation_energy_eV": 5.32, "bare_electron_affinity_eV": 1.51}, "film": {"formula": "VN", "space_group": "Fm-3m", "lattice_lengths_A": [4.099, 4.099, 4.099], "face": "(100)", "cells_in_the_ending": 1, "outer_planes_before_relaxing": "VN, VN at 2.0 Å", "bare_work_function_eV": 3.62}, "fit": "8 cells of VN(100) on 3 of LaCuO₂(01-12), with [011] along [01-1-1], in 69.6 Å² and 168 atoms; the film is strained by +4.4% and −0.9% in the plane and −0.8% along its normal", "values": {"electron_barrier_eV": 1.29, "hole_barrier_eV": 2.53, "work_of_separation_J_per_m2": 1.16, "shortest_distance_across_A": 2.04, "interface_dipole_eV": 0.82}, "standard_errors": {}, "definitions": {"electron_barrier_eV": "The substrate's conduction edge less the Fermi level.", "hole_barrier_eV": "The Fermi level less the substrate's valence edge.", "work_of_separation_J_per_m2": "The energy to part the interface into two relaxed slabs, with the film still strained.", "shortest_distance_across_A": "The shortest distance between an atom of the substrate and one of the film.", "interface_dipole_eV": "How far joining raises the film's levels against the substrate's, from where a common vacuum level puts them."}, "search": ["the learned potential PET-MAD, with D3's dispersion, relaxed 32 placings, and has a work of separation of 1.36 J/m² for this one", "LaCuO₂ ends, before relaxing and in one cell of its face, in O, LaCu at 0.7 Å, O at 1.3 Å", "VN ends, before relaxing and in one cell of its face, in VN, VN at 2.0 Å"], "other_endings": [], "bonding": "shortest distance across 2.04 Å (V–O, the film's atom first); contacts within 1.17 times their covalent radii and 0.7 Å of both atoms' shortest: V–O 4.3 per nm² at 2.04–2.16 Å, N–La 5.7 per nm² at 2.63–3.01 Å, V–Cu 4.3 per nm² at 3.03–3.30 Å, V–La 2.9 per nm² at 3.20–3.43 Å", "structure": {"cell_A": [[0.0, 6.054, 0.0], [-11.496, 0.0, 0.0], [0.0, 0.0, 43.2]], "symbols": "O La Cu O O La Cu O O La Cu O O La Cu O O La Cu O O La Cu O O La Cu O O La Cu O O La Cu O O La Cu O O La Cu O O La Cu O O La Cu O O La Cu O O La Cu O O La Cu O O La Cu O O La Cu O V N V N V N V N V N V N V N V N V N V N V N V N V N V N V N V N V N V N V N V N V N V N V N V N V N V N V N V N V N V N V N V N V N V N V N V N V N V N V N V N V N V N V N V N V N V N V N V N", "substrate_atoms": 72, "positions_from_the_learned_potential_A": [[-7.66, 4.65, 7.27], [-5.74, 5.85, 7.76], [-7.66, 2.96, 7.85], [-3.83, 1.24, 8.35], [-5.74, 5.86, 10.11], [-7.66, 1.18, 10.75], [-5.74, 4.19, 10.78], [-5.75, 2.51, 11.42], [-7.66, 1.06, 13.19], [-5.75, 2.42, 13.84], [-7.66, 5.44, 13.84], [-3.83, 3.77, 14.5], [-5.75, 2.28, 16.27], [-7.66, 3.63, 16.93], [-5.75, 0.6, 16.93], [-5.75, 4.98, 17.59], [-7.67, 3.62, 19.38], [-5.76, 4.94, 20.0], [-7.66, 1.96, 20.07], [-3.82, 0.19, 20.64], [-5.86, 4.93, 22.47], [-7.66, 0.3, 23.08], [-5.62, 3.25, 23.08], [-5.45, 1.56, 23.72], [-3.83, 4.65, 7.27], [-1.91, 5.85, 7.76], [-3.83, 2.96, 7.85], [-11.49, 1.24, 8.35], [-1.91, 5.86, 10.11], [-3.83, 1.18, 10.75], [-1.91, 4.19, 10.78], [-1.92, 2.51, 11.42], [-3.83, 1.06, 13.19], [-1.92, 2.42, 13.84], [-3.83, 5.44, 13.84], [-0.0, 3.77, 14.5], [-1.92, 2.28, 16.27], [-3.83, 3.63, 16.93], [-1.92, 0.6, 16.93], [-1.92, 4.98, 17.59], [-3.86, 3.56, 19.38], [-1.92, 4.86, 19.98], [-3.84, 1.88, 20.01], [-0.02, 0.19, 20.67], [-1.94, 4.72, 22.41], [-3.8, 0.09, 23.0], [-1.93, 3.08, 23.14], [-1.9, 1.37, 23.75], [-11.49, 4.65, 7.27], [-9.58, 5.85, 7.76], [-11.49, 2.96, 7.85], [-7.66, 1.24, 8.35], [-9.57, 5.86, 10.11], [-11.5, 1.18, 10.75], [-9.58, 4.19, 10.78], [-9.58, 2.51, 11.42], [-11.5, 1.06, 13.19], [-9.58, 2.42, 13.84], [0.0, 5.44, 13.84], [-7.66, 3.77, 14.5], [-9.58, 2.28, 16.27], [0.0, 3.63, 16.93], [-9.58, 0.6, 16.93], [-9.58, 4.98, 17.59], [-11.46, 3.56, 19.38], [-9.57, 4.95, 20.0], [-11.49, 1.88, 20.04], [-7.66, 0.3, 20.75], [-9.44, 4.93, 22.46], [-0.04, 0.01, 23.05], [-9.74, 3.25, 23.05], [-10.01, 1.6, 23.75], [-6.24, 2.96, 35.7], [-4.8, 1.45, 35.93], [-7.67, 1.45, 33.9], [-6.23, 2.96, 33.82], [-6.24, 2.96, 31.79], [-7.68, 1.44, 31.79], [-7.45, 1.48, 29.86], [-6.2, 3.07, 29.82], [-6.06, 2.95, 27.81], [-7.67, 1.55, 27.87], [-7.63, 1.54, 26.04], [-6.27, 3.11, 25.79], [-3.36, 2.96, 35.7], [-1.92, 1.45, 35.93], [-4.8, 1.45, 33.9], [-3.36, 2.96, 33.82], [-3.37, 2.96, 31.79], [-4.8, 1.44, 31.79], [-4.92, 1.47, 29.78], [-3.35, 2.89, 29.77], [-3.51, 2.92, 27.69], [-4.78, 1.36, 27.74], [-5.07, 1.62, 25.74], [-3.41, 2.92, 25.69], [-0.49, 2.96, 35.7], [-10.54, 1.45, 35.93], [-1.93, 1.45, 33.9], [-0.49, 2.96, 33.82], [-0.49, 2.96, 31.79], [-1.93, 1.44, 31.79], [-1.73, 1.48, 29.78], [-0.47, 3.08, 29.8], [-0.37, 2.87, 27.8], [-1.91, 1.48, 27.68], [-1.92, 1.08, 25.69], [-0.37, 3.02, 25.74], [-9.11, 2.96, 35.7], [-7.67, 1.45, 35.93], [-10.55, 1.45, 33.9], [-9.11, 2.96, 33.82], [-9.12, 2.96, 31.79], [-10.55, 1.44, 31.79], [-10.69, 1.49, 29.77], [-9.11, 2.93, 29.8], [-9.27, 2.93, 27.78], [-10.55, 1.36, 27.69], [-10.39, 1.81, 25.72], [-8.99, 3.09, 25.74], [-6.24, 5.99, 35.7], [-4.8, 4.47, 35.93], [-7.67, 4.47, 33.9], [-6.23, 5.99, 33.82], [-6.24, 5.99, 31.79], [-7.68, 4.47, 31.79], [-7.84, 4.53, 29.86], [-6.22, 5.93, 29.81], [-6.34, 6.05, 27.78], [-7.66, 4.44, 27.86], [-7.7, 4.55, 26.02], [-6.3, 6.02, 25.75], [-3.36, 5.99, 35.7], [-1.92, 4.47, 35.93], [-4.8, 4.47, 33.9], [-3.36, 5.99, 33.82], [-3.37, 5.99, 31.79], [-4.8, 4.47, 31.79], [-4.58, 4.5, 29.87], [-3.33, 0.03, 29.76], [-3.2, 5.97, 27.66], [-4.77, 4.56, 27.81], [-4.68, 4.42, 25.93], [-3.4, 5.88, 25.6], [-0.49, 5.99, 35.7], [-10.54, 4.47, 35.93], [-1.93, 4.47, 33.9], [-0.49, 5.99, 33.82], [-0.49, 5.99, 31.79], [-1.93, 4.47, 31.79], [-2.08, 4.49, 29.83], [-0.48, 5.94, 29.77], [-0.63, 5.97, 27.69], [-1.93, 4.38, 27.77], [-1.99, 4.4, 25.89], [-0.46, 5.87, 25.65], [-9.11, 5.99, 35.7], [-7.67, 4.47, 35.93], [-10.55, 4.47, 33.9], [-9.11, 5.99, 33.82], [-9.12, 5.99, 31.79], [-10.55, 4.47, 31.79], [-10.37, 4.54, 29.87], [-9.09, 0.06, 29.8], [-9.0, 6.0, 27.74], [-10.53, 4.53, 27.81], [-10.38, 4.53, 25.96], [-9.02, 0.0, 25.7]], "relaxed_positions_A": [[-7.66, 4.65, 7.27], [-5.74, 5.85, 7.76], [-7.66, 2.96, 7.85], [-3.83, 1.24, 8.35], [-5.74, 5.86, 10.11], [-7.66, 1.18, 10.75], [-5.74, 4.19, 10.78], [-5.75, 2.51, 11.42], [-7.66, 1.06, 13.19], [-5.75, 2.42, 13.84], [-7.66, 5.44, 13.84], [-3.83, 3.77, 14.5], [-5.75, 2.28, 16.27], [-7.66, 3.63, 16.93], [-5.75, 0.6, 16.93], [-5.75, 4.98, 17.59], [-7.66, 3.52, 19.37], [-5.76, 4.86, 20.04], [-7.66, 1.87, 20.08], [-3.81, 0.14, 20.66], [-5.83, 4.78, 22.46], [-7.66, 0.12, 23.16], [-5.65, 3.1, 23.1], [-5.5, 1.42, 23.72], [-3.83, 4.65, 7.27], [-1.91, 5.85, 7.76], [-3.83, 2.96, 7.85], [-11.49, 1.24, 8.35], [-1.91, 5.86, 10.11], [-3.83, 1.18, 10.75], [-1.91, 4.19, 10.78], [-1.92, 2.51, 11.42], [-3.83, 1.06, 13.19], [-1.92, 2.42, 13.84], [-3.83, 5.44, 13.84], [0.0, 3.77, 14.5], [-1.92, 2.28, 16.27], [-3.83, 3.63, 16.93], [-1.92, 0.6, 16.93], [-1.92, 4.98, 17.59], [-3.86, 3.48, 19.37], [-1.92, 4.8, 20.01], [-3.84, 1.81, 20.02], [-0.02, 0.14, 20.65], [-1.92, 4.63, 22.41], [-3.8, -0.01, 23.06], [-1.91, 3.0, 23.14], [-1.91, 1.3, 23.76], [-11.49, 4.65, 7.27], [-9.58, 5.85, 7.76], [-11.49, 2.96, 7.85], [-7.66, 1.24, 8.35], [-9.57, 5.86, 10.11], [-11.5, 1.18, 10.75], [-9.58, 4.19, 10.78], [-9.58, 2.51, 11.42], [-11.5, 1.06, 13.19], [-9.58, 2.42, 13.84], [0.0, 5.44, 13.84], [-7.66, 3.77, 14.5], [-9.58, 2.28, 16.27], [0.0, 3.63, 16.93], [-9.58, 0.6, 16.93], [-9.58, 4.98, 17.59], [-11.46, 3.48, 19.36], [-9.57, 4.87, 20.03], [-11.49, 1.81, 20.01], [-7.66, 0.22, 20.77], [-9.5, 4.79, 22.45], [-0.03, -0.0, 23.06], [-9.68, 3.11, 23.09], [-9.86, 1.45, 23.75], [-6.15, 2.86, 35.75], [-4.71, 1.35, 35.98], [-7.59, 1.34, 33.95], [-6.15, 2.86, 33.87], [-6.16, 2.86, 31.85], [-7.59, 1.34, 31.85], [-7.36, 1.37, 29.9], [-6.14, 2.95, 29.85], [-5.98, 2.87, 27.82], [-7.61, 1.45, 27.9], [-7.48, 1.46, 26.06], [-6.2, 3.03, 25.76], [-3.28, 2.86, 35.75], [-1.84, 1.35, 35.98], [-4.71, 1.34, 33.95], [-3.27, 2.86, 33.87], [-3.28, 2.86, 31.85], [-4.72, 1.34, 31.85], [-4.89, 1.32, 29.87], [-3.27, 2.76, 29.85], [-3.47, 2.84, 27.81], [-4.71, 1.25, 27.82], [-5.0, 1.49, 25.83], [-3.35, 2.82, 25.79], [-0.4, 2.86, 35.75], [-10.46, 1.35, 35.98], [-1.84, 1.34, 33.95], [-0.4, 2.86, 33.87], [-0.41, 2.86, 31.85], [-1.84, 1.34, 31.85], [-1.66, 1.36, 29.88], [-0.4, 2.96, 29.85], [-0.28, 2.81, 27.84], [-1.84, 1.41, 27.76], [-1.9, 1.02, 25.78], [-0.36, 2.85, 25.75], [-9.02, 2.86, 35.75], [-7.58, 1.35, 35.98], [-10.46, 1.34, 33.95], [-9.02, 2.86, 33.87], [-9.03, 2.86, 31.85], [-10.47, 1.34, 31.85], [-10.65, 1.35, 29.86], [-9.03, 2.79, 29.86], [-9.22, 2.84, 27.86], [-10.48, 1.24, 27.78], [-10.34, 1.67, 25.8], [-8.97, 2.94, 25.78], [-6.15, 5.88, 35.75], [-4.71, 4.37, 35.98], [-7.59, 4.37, 33.95], [-6.15, 5.89, 33.87], [-6.16, 5.88, 31.85], [-7.59, 4.37, 31.85], [-7.78, 4.4, 29.86], [-6.16, 5.79, 29.87], [-6.3, 5.93, 27.84], [-7.59, 4.31, 27.88], [-7.65, 4.3, 26.04], [-6.22, 5.88, 25.79], [-3.28, 5.88, 35.75], [-1.84, 4.37, 35.98], [-4.71, 4.37, 33.95], [-3.27, 5.89, 33.87], [-3.28, 5.88, 31.85], [-4.72, 4.37, 31.85], [-4.52, 4.36, 29.87], [-3.27, -0.08, 29.82], [-3.11, 5.9, 27.76], [-4.72, 4.48, 27.85], [-4.67, 4.36, 25.99], [-3.34, 5.77, 25.67], [-0.4, 5.88, 35.75], [-10.46, 4.37, 35.98], [-1.84, 4.37, 33.95], [-0.4, 5.89, 33.87], [-0.41, 5.88, 31.85], [-1.84, 4.37, 31.85], [-2.02, 4.39, 29.8], [-0.42, 5.82, 29.8], [-0.6, 5.86, 27.7], [-1.86, 4.24, 27.81], [-1.79, 4.17, 25.93], [-0.38, 5.8, 25.65], [-9.02, 5.88, 35.75], [-7.58, 4.37, 35.98], [-10.46, 4.37, 33.95], [-9.02, 5.89, 33.87], [-9.03, 5.88, 31.85], [-10.47, 4.37, 31.85], [-10.3, 4.4, 29.83], [-9.04, -0.06, 29.88], [-8.89, 5.9, 27.86], [-10.49, 4.46, 27.83], [-10.43, 4.47, 25.98], [-8.94, -0.15, 25.79]], "largest_force_eV_per_A": 0.079}, "run_times": ["structure search with the learned potential PET-MAD and D3 (168 atoms): 288 s on 16 vCPUs (Intel Xeon).", "r²SCAN+rVV10 potentials and edges of a bulk crystal in our DFT code (4 atoms): 9 s on 16 vCPUs (Intel Xeon).", "HSE06 band edges of a bulk crystal in our DFT code (4 atoms): 7 s on 16 vCPUs (AMD EPYC).", "r²SCAN+rVV10 relaxation of a slab in our DFT code, 3 runs (72 to 168 atoms): 74 to 3,032 s each on 16 vCPUs (AMD EPYC, Intel Xeon).", "r²SCAN+rVV10 single point of a slab in our DFT code (168 atoms): 373 s on 60 vCPUs (AMD EPYC).", "r²SCAN+rVV10 single point of a slab in our DFT code, 2 runs (72 to 96 atoms): 99 to 129 s each on 16 vCPUs (AMD EPYC)."]}